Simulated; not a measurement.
{"formula": "Sc3TaO7", "space_group": "Cmcm", "property": "Bader charges", "method": {"name": "r²SCAN, with Bader's analysis of the density", "program": "our DFT code", "known_error": "In our tests on over 100 crystals, our DFT code's and VASP's mean charges of an element differed by 0.01 e in the median, and by about 0.3 e at most, in perchlorates, where our DFT code's match a calculation with all the electrons."}, "notes": ["Sites are numbered by element in the order of the structure's list, and are given only where an element's atoms differ by 0.05 e or more.", "A Bader charge is not an oxidation state: in a salt it's usually smaller, and in an alloy it also counts how the atoms share the space.", "Our own script averages the atoms' charges, and gives any maximum of the density on a bond between two like atoms of a non-metal or metalloid to those atoms.", "The values leave out spin–orbit coupling.", "The remaining notes are on the crystal's structure and ground state.", "In a wide-gap oxide of Ti, V, Nb, Ta, Mo or W, the gap in r²SCAN is typically 0 to 15% below the measured edge of absorption, by our tests."], "values": {"mean_charges_e": {"Sc": 2.14, "Ta": 3.04, "O": -1.35}, "charges_of_unlike_sites_e": {"O1": -1.34, "O2": -1.35, "O3": -1.42, "O4": -1.34}, "mean_basin_volumes_Å3": {"Sc": 8.7, "Ta": 8.7, "O": 13.0}}, "structure": {"cell": {"a": 7.063, "b": 9.992, "c": 7.141}, "sites": [["Sc", "4a", 0, 0, 0], ["Sc", "8g", 0.2309, 0.2644, 0.25], ["Ta", "4b", 0, 0.5, 0], ["O", "4c", 0, 0.1425, 0.25], ["O", "4c", 0, 0.4186, 0.25], ["O", "4c", 0, 0.8724, 0.25], ["O", "16h", 0.2055, 0.3725, 0.5392]], "relaxed_in": "r²SCAN", "starting_structure": "a guess, made by putting other elements into another crystal's structure, and relaxing or resizing it with learned potentials"}, "ground_state": {"method": "r²SCAN", "program": "our DFT code", "energy_above_hull_meV_per_atom": 108, "magnetic_order": "none"}, "notes_on_the_results": {"notes": ["The remaining notes are on the crystal's structure and ground state.", "Another structure of this formula, one built by analogy with a form of Y₃TaO₇, in space group C222_1, lies 13 meV per atom below the crystal."]}, "run_times": {"this_property": ["Our DFT code, r²SCAN single point with Bader charges (22 atoms, 144 k-points): 40 s on 4 vCPUs (AMD EPYC)."]}}